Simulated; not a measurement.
{"property": "nucleation of a metal on a surface: a small cluster", "metal": "Ti", "atoms": 3, "substrate": "W(110), with half a layer of O in threefold hollows (2×1)", "series": ["Ti clusters on W(110), with half a layer of O in threefold hollows (2×1), by the number of atoms", "Clusters of 3 atoms on W(110), with half a layer of O in threefold hollows (2×1), by the metal", "Clusters of 3 Ti atoms, by the substrate"], "slab": "The slab was cut from the bulk crystal, with 4 atomic layers. The lowest 2 are held at the bulk's places. Its cell has 72 atoms.", "method": "Plane-wave PAW DFT, with a dipole correction, a 3×3 k-mesh and 0.15 eV of Gaussian smearing, from which the energies are extrapolated to none. r²SCAN+rVV10 (cutoff 570 eV) chose the structures. RPBE (510 eV) and PBEsol (510 eV) relaxed those again wherever they give a value, with no wider search. All are on r²SCAN+rVV10's lattice. In the DFT code each final energy had a search for lower electronic states with collinear spins, which doesn't try every magnetic order. There is no spin–orbit, zero-point or thermal term, and no vibrations were calculated. The free atom is in each method's lowest state, which needn't be the real atom's.", "search": "The learned potentials PET-MAD-S v1.6.0 and PET-OMat-S v1.0.0 (with D3) and a third one relaxed 530 random, grown and altered starts, and any that split or came within 4.3 Å of its periodic image was dropped. r²SCAN+rVV10 at 450 eV on a 2×2 k-mesh shifted off Γ began to relax 8 of their low structures, and went on with 3, of which 1 had the full settings. A potential also chose some of the relaxations' steps, but every structure here ends on DFT's own forces (at most 0.06 eV/Å, or 0.08 in the other relaxed methods).", "definitions": "On the learned potentials most of this metal's clusters break bonds of this surface, so flat and heaped ones aren't compared. The energies are of the lowest structure that was met by relaxing clusters onto the surface, and include any reaction, so the binding against free atoms is only a lower bound. A positive binding is a gain.", "known_errors": "This method missed our own marks against measurements. In r²SCAN+rVV10, dimers' binding on metals had a median error of 47% (0.09 eV; always guessing the measured median gives 34%), too strong in 6 of 14, with the right sign in 10 of 11 changes over 0.1 eV. Lone atoms' binding, nearly all on metals, had a median error of 26% (0.53 eV; always guessing the measured median gives 15%), too strong in 21 of 26, with the right sign in 48 of 62 changes over 0.1 eV. Whether the flat cluster of six is the lower gave the observed wetting in 50 of 59 pairs, and wrongly said 'wets' in 9 and 'does not wet' in 0, while guessing that metals alone are wetted gets 50. No nitride, silica or passivated face was among these. A search of twice the effort from another seed, on 5 random pairs of this sort, ended over 0.1 eV lower for 3 of 10 structures and as much higher for 1 (by at most 0.6 eV, or 4% of that one's binding against free atoms).", "doubts": ["Some of these results are doubtful; see the notes after them."], "energies_eV": {"binding per atom, against lone adatoms": {"r²SCAN+rVV10": 0.91, "RPBE": 0.97, "PBEsol": 0.89}, "energy per atom over the bulk metal": {"r²SCAN+rVV10": -1.12, "RPBE": -1.19, "PBEsol": -0.98}, "binding per atom, against free atoms": {"r²SCAN+rVV10": 5.99, "RPBE": 6.0, "PBEsol": 6.8}}, "agreement_on_the_sign": {"binding per atom, against lone adatoms": "all 3 methods agree"}, "structures_in_r²SCAN+rVV10": {"surface_cell_ang": [[10.95, 0.0], [-3.65, 10.32]], "lowest": {"shape": "planar", "distances_between_neighbours_ang": [2.81, 2.9, 2.98], "each_atom's_nearest_in_the_slab_ang": ["O 1.82, O 1.85, O 1.89", "O 1.92, O 1.93", "O 1.84, O 1.87, O 1.94"], "heights_over_the_clean_slab's_highest_atom_but_H_ang": [1.27, 0.83, 1.04], "slab_bonds_parted": {"O–W": 11}, "largest_move_of_a_slab_atom_but_H_ang": 3.68, "bader_charge_e": 5.04, "atoms'_Hirshfeld_moments_muB": [0.0, 0.0, 0.0], "moment_of_the_cell_muB": 0.0, "work_function_eV": 4.26, "binding_within_the_cluster_lifted_off_and_frozen_eV": 3.01, "binding_of_that_frozen_cluster_to_the_slab_eV": 14.97, "distance_to_its_periodic_image_ang": 8.3, "atoms_from_its_middle_ang": ["Ti 0.65 -1.52 0.22", "Ti 1.04 1.23 -0.22", "Ti -1.69 0.29 0.00"], "nearest_slab_atoms_ang": ["O 0.71 -3.30 -0.15", "O -0.78 -0.81 1.15", "O -0.75 1.90 -0.04", "O 2.12 -0.34 0.10", "O -3.52 0.55 -0.62", "W 1.79 2.07 -2.39", "W -2.84 -0.65 -2.30", "W -0.11 -0.59 -2.25", "W 0.68 -3.20 -2.07", "W -0.97 2.04 -2.19", "W 2.63 -0.55 -2.03", "W -3.67 1.92 -2.15"]}}, "lone_adatom": {"binding_against_the_free_atom_eV": {"r²SCAN+rVV10": 5.08, "RPBE": 5.03, "PBEsol": 5.92}, "in_r²SCAN+rVV10": {"each_atom's_nearest_in_the_slab_ang": ["O 1.76, O 1.98"], "heights_over_the_clean_slab's_highest_atom_but_H_ang": [0.96], "slab_bonds_parted": {"O–W": 2}, "largest_move_of_a_slab_atom_but_H_ang": 1.65, "bader_charge_e": 1.4, "atoms'_Hirshfeld_moments_muB": [0.0], "moment_of_the_cell_muB": 0.0, "work_function_eV": 4.25}}, "free_atom's_unpaired_electrons": {"r²SCAN+rVV10": 4.0, "RPBE": 3.7, "PBEsol": 4.0}, "bulk_metal_cohesive_energy_eV": {"r²SCAN+rVV10": 4.88, "RPBE": 4.81, "PBEsol": 5.82}, "clean_slab_in_r²SCAN+rVV10": {"work_function_eV": 5.13}, "other_runs": "Those of the lone adatom, the clean slab and the other references are in this pair's record of two atoms, and each smaller cluster's in its own.", "notes_on_the_results": {"doubts": ["Under the lowest cluster, a slab atom over 4.5 Å away moved by 1.2 Å, so its energy may include a change of the surface itself.", "On the learned potentials, bonds of the slab parted under 100% of the clusters of four that were let down on it. Such structures are many, so a lower one may well have been missed, for the lone adatom too."]}, "run_times": ["relaxations with a learned potential, and not DFT, 2 runs (75 atoms): 17 s each on one shared H100.", "search for a cluster's structures on the learned potential PET-MAD-S v1.6.0 (75 atoms): 1,079 s on 8 vCPUs (AMD EPYC).", "search for a cluster's structures on the learned potential PET-OMat-S v1.0.0 (75 atoms): 1,300 s on 8 vCPUs (AMD EPYC).", "r²SCAN+rVV10 points of a first look at a cluster, in the DFT code, 4 runs (75 atoms): 13 to 18 s each on one H100.", "r²SCAN+rVV10 points of a first look at a cluster (first steps chosen on PET-MAD-S v1.6.0, corrected to them), in the DFT code (75 atoms): 27 s on one H100.", "r²SCAN+rVV10 points of a first look at a cluster (first steps chosen on PET-OMat-S v1.0.0, corrected to them), in the DFT code, 3 runs (75 atoms): 21 to 28 s each on one H100.", "r²SCAN+rVV10 points that relax a cluster (first steps chosen on PET-MAD-S v1.6.0, corrected to them), in the DFT code (75 atoms): 19 s on one H100.", "r²SCAN+rVV10 points that relax a cluster (first steps chosen on PET-OMat-S v1.0.0, corrected to them), in the DFT code, 2 runs (75 atoms): 20 to 22 s each on one H100.", "r²SCAN+rVV10 points that relax a cluster, with the search for lower states (first steps chosen on PET-MAD-S v1.6.0, corrected to them), in the DFT code (75 atoms): 52 s on one H100.", "RPBE points that relax a cluster, with the search for lower states (first steps chosen on PET-MAD-S v1.6.0, corrected to them), in the DFT code (75 atoms): 44 s on one H100.", "PBEsol points that relax a cluster, with the search for lower states (first steps chosen on PET-MAD-S v1.6.0, corrected to them), in the DFT code (75 atoms): 40 s on one H100.", "r²SCAN+rVV10 single points of a cluster lifted off its slab, with the search for lower states, in the DFT code (3 atoms): 30 s on one H100."]}